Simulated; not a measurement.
{"material": "Cmce BaSiN₂(010) on Fm-3m BaF₂(110)", "family": "junctions of semiconductors and insulators", "design": {"substrate": "BaF2", "film": "BaSiN2", "fit": 1}, "method": "One abrupt interface between two stoichiometric slabs in vacuum, at 0 K, with the film strained to the substrate. Indices are on the axes of each space group's standard setting. Each crystal was relaxed beforehand in r²SCAN+rVV10 in VASP. The learned potential PET-MAD ranked its faces and endings, and with D3 chose the arrangement, and but for magnetic metals and some other magnets set the film's thinning and inner displacements and each slab's far face, which DFT holds as they are. r²SCAN+rVV10 in our DFT code (PAW, 480 eV, dipole correction) relaxed up to 6 Å on each side of the interface, and the same atoms of each slab alone, for up to three pairs of endings. The values are those of the pair with the highest work of separation less the cost of its two cuts, which is the potential's less what the bare slabs gain in DFT. Band edges are those of the unstrained bulk crystals in HSE06, plus any spin–orbit shift from r²SCAN in VASP, lined up by the atoms' potentials in each slab's middle, and followed to the interface along any field there.", "check_against_measurements": {"summary": "The valence offsets were compared with published measurements on 103 pairs, whatever face was measured, and the conduction offsets on 40, many of them derived from measured gaps. They were 0.91 and 0.93 eV off (root mean square). Half of the valence offsets were within 0.38 eV, but 19 missed by over 1 eV, and the worst by 3.9 eV. Sorted afterwards, those with a face that is said to be made neutral by a partly filled plane, or with a warning of a field, did no better than predicting no change, and those with a gap of over 6 eV were about 1.2 eV off. The work and the dipole are unchecked. About a fifth of the library was added after this comparison: most of its magnets, ordered alloys and semimetals, every crystal of over 24 atoms, and those with Pr, Nd or a noble gas.", "properties": {"valence offset": {"bar": "missed, with a mean error in a change of 0.92 eV, against a bar of 0.35 and 1.76 for predicting no change", "least_change_taken_as_resolved": "0.95 eV"}, "conduction offset": {"bar": "missed, with a mean error in a change of 0.70 eV, against a bar of 0.35 and 1.42 for predicting no change", "least_change_taken_as_resolved": "0.95 eV"}}}, "known_limit": "Our DFT code often warns that a k-mesh, which is shifted off Γ, lacks the crystal's symmetry. For 107 bulk crystals with that warning, the HSE06 gaps were within 0.1 eV of VASP's. Its effect on the slabs is untested.", "warnings": ["Nothing tests how far the two crystals would react in time, or whether this interface could be grown. Other faces, endings or oxygen contents can give very different values."], "caution": "Some of these results are doubtful; see the notes after them.", "substrate": {"formula": "BaF2", "space_group": "Fm-3m", "lattice_lengths_A": [6.155, 6.155, 6.155], "face": "(110)", "cells_in_the_ending": 1, "outer_planes_before_relaxing": "BaF₂, BaF₂ at 2.2 Å", "on_the_relaxed_bare_face": "each element's outermost atom lies at a depth of 0.0 Å for F and 0.1 Å for Ba", "hse06_gap_eV": 8.84, "r2scan_rvv10_gap_without_spin_orbit_coupling_eV": 7.31, "spin_orbit_coupling_included": true, "bare_ionisation_energy_eV": 8.22, "bare_electron_affinity_eV": -0.61}, "film": {"formula": "BaSiN2", "space_group": "Cmce", "lattice_lengths_A": [5.599, 11.371, 7.574], "face": "(010)", "cells_in_the_ending": 1, "outer_planes_before_relaxing": "Ba₂, N₄ at 0.7 Å, Si₂ at 1.3 Å, Si₂ at 2.4 Å", "on_the_relaxed_bare_face": "each element's outermost atom lies at a depth of 0.0 Å for Ba, 0.7 Å for N and 1.3 Å for Si", "note": "The lattice lengths are the unstrained crystal's, and the bare levels the strained film's.", "hse06_gap_eV": 4.14, "r2scan_rvv10_gap_without_spin_orbit_coupling_eV": 3.4, "spin_orbit_coupling_included": true, "bare_ionisation_energy_eV": 2.0, "bare_electron_affinity_eV": -2.14}, "fit": "2 cells of BaSiN₂(010) on 3 of BaF₂(110), with [001] along [1-1-2], in 80.4 Å² and 209 atoms; the film is strained by −0.5% and −4.8% in the plane and +2.7% along its normal", "values": {"valence_offset_eV": 5.83, "conduction_offset_eV": 1.13, "work_of_separation_J_per_m2": 0.75, "shortest_distance_across_A": 2.67, "interface_dipole_eV": -0.39, "alignment": "staggered (type II), with the lower conduction edge in BaF₂ and the higher valence edge in BaSiN₂"}, "standard_errors": {}, "definitions": {"valence_offset_eV": "The film's valence edge less the substrate's.", "conduction_offset_eV": "The film's conduction edge less the substrate's.", "work_of_separation_J_per_m2": "The energy to part the interface into two relaxed slabs, with the film still strained.", "shortest_distance_across_A": "The shortest distance between an atom of the substrate and one of the film.", "interface_dipole_eV": "How far joining raises the film's levels against the substrate's, from where a common vacuum level puts them."}, "search": ["the learned potential PET-MAD, with D3's dispersion, relaxed 32 placings, and has a work of separation of 0.88 J/m² for this one", "BaF₂ ends, before relaxing and in one cell of its face, in BaF₂, BaF₂ at 2.2 Å", "BaSiN₂ ends, before relaxing and in one cell of its face, in Ba₂, N₄ at 0.7 Å, Si₂ at 1.3 Å, Si₂ at 2.4 Å"], "other_endings": [], "bonding": "shortest distance across 2.67 Å (Ba–F, the film's atom first); contacts within 1.17 times their covalent radii and 0.7 Å of both atoms' shortest: Ba–F 7.5 per nm² at 2.67–2.88 Å, N–Ba 5.0 per nm² at 3.20–3.31 Å, Si–Ba 2.5 per nm² at 3.46 Å", "structure": {"cell_A": [[4.352, 6.155, 0.0], [-8.705, 6.155, 0.0], [0.0, 0.0, 56.0]], "symbols": "Ba F F Ba F F Ba F F Ba F F Ba F F Ba F F Ba F F Ba F F Ba F F Ba F F Ba F F Ba F F Ba F F Ba F F Ba F F Ba F F Ba F F Ba F F Ba F F Ba F F Ba F F Ba F F Ba F F Ba F F Ba F F Ba F F Ba F F Ba Ba N N N N Si Si Si Si N N N N Ba Ba Ba Ba N N N N Si Si Si Si N N N N Ba Ba Ba Ba N N N N Si Si Si Si N N N N Ba Ba Ba Ba N N N N Si Si Si Si N N N N Ba Ba Ba Ba N N N N Si Si Si Si N N N N Ba Ba Ba Ba N N N N Si Si Si Si N N N N Ba Ba Ba Ba N N N N Si Si Si Si N N N N Ba Ba Ba Ba N N N N Si Si Si Si N N N N Ba Ba", "substrate_atoms": 81, "positions_from_the_learned_potential_A": [[-4.35, 6.16, 7.42], [-2.18, 7.58, 7.35], [-6.53, 4.73, 7.34], [-2.18, 9.23, 9.4], [-4.35, 10.78, 9.48], [-4.35, 7.68, 9.48], [-4.35, 6.16, 11.68], [-2.18, 7.7, 11.64], [-2.18, 10.77, 11.64], [-2.18, 9.23, 13.84], [-4.35, 10.77, 13.84], [-4.35, 7.69, 13.84], [-4.35, 6.16, 16.02], [-2.18, 7.69, 16.02], [-6.53, 4.62, 16.02], [-2.18, 9.23, 18.19], [-4.35, 10.77, 18.19], [-4.35, 7.69, 18.19], [-4.35, 6.16, 20.27], [-2.17, 7.7, 20.45], [-2.18, 10.77, 20.44], [-2.18, 9.23, 22.6], [-4.37, 10.77, 22.66], [-4.37, 7.72, 22.49], [-4.36, 6.16, 24.42], [-2.22, 7.55, 24.74], [-6.49, 4.77, 24.74], [4.35, 6.16, 7.42], [-6.53, 7.58, 7.35], [2.18, 4.73, 7.34], [2.17, 3.08, 9.4], [-0.0, 4.63, 9.48], [0.0, 1.53, 9.48], [4.35, 6.16, 11.68], [-6.53, 7.7, 11.64], [2.18, 4.61, 11.64], [-6.53, 9.23, 13.84], [0.0, 4.62, 13.84], [0.0, 1.54, 13.84], [0.0, 0.0, 16.02], [-6.53, 7.69, 16.02], [2.18, 4.62, 16.02], [2.18, 3.08, 18.19], [0.0, 4.62, 18.19], [-0.0, 1.54, 18.19], [-4.35, 12.3, 20.36], [-6.54, 7.68, 20.42], [2.16, 4.61, 20.44], [2.14, 3.07, 22.56], [-0.02, 4.66, 22.66], [0.01, 1.5, 22.66], [4.27, 6.12, 24.79], [-6.5, 7.63, 24.93], [2.13, 4.61, 24.7], [-0.0, 6.16, 7.42], [2.18, 7.58, 7.35], [-2.18, 4.73, 7.34], [-2.18, 3.08, 9.4], [-4.35, 4.63, 9.48], [0.0, 7.68, 9.48], [-0.0, 6.16, 11.68], [-2.18, 1.55, 11.64], [-2.18, 4.61, 11.64], [-2.18, 3.08, 13.84], [-4.35, 4.62, 13.84], [-0.0, 7.69, 13.84], [0.0, 6.16, 16.02], [-2.18, 1.54, 16.02], [-2.18, 4.62, 16.02], [-2.18, 3.08, 18.19], [-4.35, 4.62, 18.19], [0.0, 7.69, 18.19], [-0.0, 6.17, 20.36], [-2.17, 1.54, 20.44], [-2.16, 4.63, 20.42], [-2.14, 3.09, 22.56], [-4.33, 4.59, 22.49], [0.02, 7.7, 22.66], [0.08, 6.2, 24.79], [-2.14, 1.55, 24.7], [-2.21, 4.69, 24.94], [-4.17, 8.73, 48.66], [-4.55, 3.59, 48.66], [-2.58, 10.98, 47.77], [-1.79, 7.49, 47.77], [-4.36, 6.16, 47.82], [-6.54, 7.69, 47.82], [-5.95, 6.21, 47.25], [-2.77, 6.1, 47.25], [-2.8, 10.67, 46.04], [2.79, 4.72, 46.04], [-4.36, 10.77, 45.39], [-2.18, 9.23, 45.39], [-6.18, 5.9, 45.53], [-2.54, 6.42, 45.53], [-4.65, 8.04, 44.7], [0.29, 1.19, 44.7], [-1.9, 7.32, 42.78], [-6.83, 4.98, 42.77], [-0.38, 9.47, 41.95], [-3.99, 8.98, 41.95], [-6.54, 7.69, 42.05], [-4.37, 6.15, 42.04], [-3.76, 4.7, 41.42], [-4.97, 7.6, 41.42], [3.74, 6.06, 40.23], [-3.76, 9.32, 40.23], [-2.19, 9.23, 39.6], [-4.36, 10.76, 39.6], [-3.99, 4.37, 39.7], [-4.73, 7.93, 39.7], [1.88, 3.44, 38.87], [-6.25, 5.78, 38.87], [-4.07, 8.86, 36.94], [-4.65, 3.44, 36.94], [-2.55, 11.01, 36.11], [-1.82, 7.44, 36.11], [-4.36, 6.15, 36.21], [-6.54, 7.69, 36.2], [-5.93, 6.24, 35.58], [-2.8, 6.06, 35.58], [-2.79, 10.68, 34.39], [2.77, 4.7, 34.39], [-4.36, 10.77, 33.77], [-2.19, 9.22, 33.76], [-6.17, 5.91, 33.86], [-2.56, 6.39, 33.86], [-4.65, 8.06, 33.03], [0.28, 1.16, 33.03], [-1.86, 7.37, 31.1], [-6.86, 4.93, 31.09], [-4.61, 3.33, 30.37], [-4.1, 8.98, 30.37], [-6.61, 7.6, 30.41], [-4.36, 6.15, 30.54], [-3.71, 4.75, 29.83], [-5.01, 7.55, 29.84], [3.7, 6.07, 28.47], [-3.82, 9.28, 28.65], [-2.18, 9.23, 28.27], [-4.39, 10.72, 27.96], [-3.99, 4.45, 28.12], [-4.73, 7.86, 28.13], [2.0, 3.38, 27.05], [-6.32, 5.6, 27.33], [0.18, 5.65, 48.66], [-0.19, 0.51, 48.66], [1.77, 7.9, 47.77], [2.56, 4.41, 47.77], [-0.01, 3.08, 47.82], [-2.19, 4.62, 47.82], [-1.6, 3.14, 47.25], [1.58, 3.02, 47.25], [1.55, 7.59, 46.04], [-1.56, 7.8, 46.04], [-0.01, 7.7, 45.39], [2.17, 6.16, 45.39], [-1.82, 2.82, 45.53], [1.81, 3.34, 45.53], [-0.3, 4.97, 44.7], [-4.06, 4.27, 44.7], [2.45, 4.24, 42.78], [-2.47, 1.9, 42.77], [3.97, 6.39, 41.95], [0.36, 5.91, 41.95], [-2.19, 4.62, 42.05], [-0.01, 3.07, 42.04], [0.6, 1.62, 41.42], [-0.62, 4.52, 41.42], [-0.62, 9.14, 40.23], [0.6, 6.24, 40.23], [2.17, 6.15, 39.6], [-0.01, 7.69, 39.6], [0.36, 1.29, 39.7], [-0.38, 4.85, 39.7], [-2.48, 6.52, 38.87], [-1.9, 2.7, 38.87], [0.28, 5.78, 36.94], [-0.3, 0.36, 36.94], [1.8, 7.93, 36.11], [2.54, 4.37, 36.11], [-0.01, 3.08, 36.21], [-2.19, 4.61, 36.2], [-1.58, 3.16, 35.58], [1.56, 2.98, 35.58], [1.56, 7.6, 34.39], [-1.58, 7.78, 34.39], [-0.01, 7.69, 33.77], [2.16, 6.15, 33.76], [-1.81, 2.83, 33.86], [1.8, 3.31, 33.86], [-0.3, 4.98, 33.03], [-4.07, 4.24, 33.03], [2.42, 4.25, 31.08], [-2.44, 1.9, 31.08], [3.91, 6.4, 30.2], [0.43, 5.91, 30.2], [-2.11, 4.71, 30.41], [-0.01, 3.08, 30.32], [0.57, 1.61, 29.69], [-0.58, 4.54, 29.69], [-0.55, 9.18, 28.64], [0.64, 6.23, 28.47], [2.17, 6.16, 27.76], [0.02, 7.73, 27.96], [0.37, 1.28, 27.97], [-0.38, 4.87, 27.97], [-2.4, 6.7, 27.33], [-2.01, 2.77, 27.06]], "relaxed_positions_A": [[-4.35, 6.16, 7.42], [-2.18, 7.58, 7.35], [-6.53, 4.73, 7.34], [-2.18, 9.23, 9.4], [-4.35, 10.78, 9.48], [-4.35, 7.68, 9.48], [-4.35, 6.16, 11.68], [-2.18, 7.7, 11.64], [-2.18, 10.77, 11.64], [-2.18, 9.23, 13.84], [-4.35, 10.77, 13.84], [-4.35, 7.69, 13.84], [-4.35, 6.16, 16.02], [-2.18, 7.69, 16.02], [-6.53, 4.62, 16.02], [-2.18, 9.23, 18.19], [-4.35, 10.77, 18.19], [-4.35, 7.69, 18.19], [-4.35, 6.16, 20.31], [-2.18, 7.71, 20.4], [-2.18, 10.76, 20.4], [-2.18, 9.23, 22.64], [-4.37, 10.76, 22.64], [-4.37, 7.7, 22.48], [-4.36, 6.16, 24.46], [-2.2, 7.54, 24.69], [-6.51, 4.77, 24.69], [4.35, 6.16, 7.42], [-6.53, 7.58, 7.35], [2.18, 4.73, 7.34], [2.17, 3.08, 9.4], [-0.0, 4.63, 9.48], [0.0, 1.53, 9.48], [4.35, 6.16, 11.68], [-6.53, 7.7, 11.64], [2.18, 4.61, 11.64], [-6.53, 9.23, 13.84], [0.0, 4.62, 13.84], [0.0, 1.54, 13.84], [0.0, 0.0, 16.02], [-6.53, 7.69, 16.02], [2.18, 4.62, 16.02], [2.18, 3.08, 18.19], [0.0, 4.62, 18.19], [0.0, 1.54, 18.19], [-4.36, 12.29, 20.42], [-6.54, 7.68, 20.37], [2.16, 4.6, 20.4], [2.14, 3.06, 22.57], [-0.0, 4.66, 22.63], [0.0, 1.5, 22.63], [4.24, 6.12, 24.9], [-6.52, 7.64, 24.83], [2.14, 4.6, 24.64], [-0.0, 6.16, 7.42], [2.18, 7.58, 7.35], [-2.18, 4.73, 7.34], [-2.18, 3.08, 9.4], [-4.35, 4.63, 9.48], [0.0, 7.68, 9.48], [-0.0, 6.16, 11.68], [-2.18, 1.55, 11.64], [-2.18, 4.61, 11.64], [-2.18, 3.08, 13.84], [-4.35, 4.62, 13.84], [0.0, 7.69, 13.84], [0.0, 6.16, 16.02], [-2.18, 1.54, 16.02], [-2.18, 4.62, 16.02], [-2.18, 3.08, 18.19], [-4.35, 4.62, 18.19], [0.0, 7.69, 18.19], [0.0, 6.18, 20.42], [-2.16, 1.55, 20.4], [-2.16, 4.63, 20.37], [-2.14, 3.1, 22.57], [-4.34, 4.61, 22.48], [0.02, 7.71, 22.64], [0.11, 6.19, 24.91], [-2.14, 1.56, 24.64], [-2.2, 4.67, 24.83], [-4.17, 8.73, 48.54], [-4.54, 3.59, 48.55], [-2.58, 10.98, 47.66], [-1.78, 7.5, 47.66], [-4.36, 6.17, 47.71], [-6.54, 7.7, 47.71], [-5.95, 6.22, 47.14], [-2.77, 6.1, 47.14], [-2.8, 10.67, 45.93], [2.79, 4.73, 45.93], [-4.35, 10.78, 45.27], [-2.18, 9.24, 45.27], [-6.17, 5.9, 45.41], [-2.54, 6.42, 45.41], [-4.65, 8.05, 44.59], [0.29, 1.19, 44.59], [-1.89, 7.32, 42.66], [-6.82, 4.98, 42.66], [-0.37, 9.47, 41.83], [-3.99, 8.99, 41.83], [-6.53, 7.7, 41.93], [-4.36, 6.15, 41.93], [-3.75, 4.7, 41.3], [-4.97, 7.6, 41.3], [3.74, 6.06, 40.12], [-3.75, 9.32, 40.12], [-2.18, 9.23, 39.49], [-4.36, 10.77, 39.49], [-3.98, 4.37, 39.58], [-4.73, 7.93, 39.58], [1.88, 3.45, 38.76], [-6.24, 5.78, 38.76], [-4.07, 8.86, 36.83], [-4.65, 3.45, 36.82], [-2.55, 11.01, 36.0], [-1.81, 7.45, 36.0], [-4.36, 6.16, 36.09], [-6.54, 7.69, 36.09], [-5.93, 6.24, 35.46], [-2.79, 6.07, 35.47], [-2.79, 10.68, 34.28], [2.78, 4.7, 34.28], [-4.36, 10.77, 33.65], [-2.18, 9.23, 33.65], [-6.16, 5.91, 33.75], [-2.55, 6.4, 33.75], [-4.65, 8.06, 32.92], [0.29, 1.17, 32.92], [-1.86, 7.38, 31.0], [-6.86, 4.93, 31.0], [-4.58, 3.32, 30.25], [-4.13, 8.98, 30.25], [-6.62, 7.56, 30.24], [-4.36, 6.15, 30.41], [-3.7, 4.76, 29.71], [-5.02, 7.55, 29.72], [3.69, 6.06, 28.32], [-3.82, 9.28, 28.53], [-2.18, 9.23, 28.22], [-4.4, 10.71, 27.82], [-3.99, 4.45, 28.0], [-4.73, 7.86, 28.0], [1.98, 3.36, 27.0], [-6.31, 5.6, 27.3], [0.19, 5.66, 48.54], [-0.19, 0.51, 48.55], [1.78, 7.91, 47.66], [2.57, 4.42, 47.66], [-0.0, 3.09, 47.71], [-2.18, 4.62, 47.71], [-1.59, 3.14, 47.14], [1.59, 3.03, 47.14], [1.56, 7.59, 45.93], [-1.56, 7.81, 45.93], [-0.0, 7.7, 45.27], [2.17, 6.16, 45.27], [-1.82, 2.83, 45.41], [1.81, 3.34, 45.41], [-0.3, 4.97, 44.59], [-4.06, 4.27, 44.59], [2.46, 4.25, 42.66], [-2.47, 1.91, 42.66], [3.98, 6.4, 41.83], [0.37, 5.91, 41.83], [-2.18, 4.62, 41.93], [-0.01, 3.07, 41.93], [0.6, 1.63, 41.3], [-0.61, 4.53, 41.3], [-0.61, 9.14, 40.12], [0.6, 6.24, 40.12], [2.17, 6.16, 39.49], [-0.01, 7.69, 39.49], [0.37, 1.29, 39.58], [-0.38, 4.86, 39.58], [-2.47, 6.52, 38.76], [-1.89, 2.71, 38.76], [0.28, 5.79, 36.83], [-0.29, 0.37, 36.82], [1.8, 7.93, 36.0], [2.54, 4.37, 36.0], [-0.01, 3.08, 36.09], [-2.19, 4.61, 36.09], [-1.57, 3.17, 35.46], [1.56, 2.99, 35.47], [1.57, 7.6, 34.28], [-1.57, 7.78, 34.28], [-0.0, 7.7, 33.65], [2.17, 6.15, 33.65], [-1.81, 2.83, 33.75], [1.8, 3.32, 33.75], [-0.29, 4.98, 32.92], [-4.07, 4.25, 32.92], [2.42, 4.24, 30.99], [-2.42, 1.91, 30.99], [3.88, 6.39, 30.05], [0.46, 5.91, 30.05], [-2.09, 4.75, 30.24], [-0.0, 3.08, 30.11], [0.56, 1.59, 29.54], [-0.56, 4.56, 29.54], [-0.54, 9.18, 28.53], [0.66, 6.25, 28.32], [2.17, 6.15, 27.58], [0.04, 7.75, 27.82], [0.36, 1.25, 27.8], [-0.37, 4.9, 27.8], [-2.41, 6.7, 27.3], [-1.99, 2.79, 27.01]], "largest_force_eV_per_A": 0.028}, "notes_on_the_results": {"warnings": ["Alone, the slab of BaSiN₂ has states deep in its gap, as a face that isn't fully reconstructed does. Its bare levels, the dipole and the work may therefore be far from a real surface's, and so may the line-up where the crystals hardly bond."]}, "run_times": ["structure search with the learned potential PET-MAD and D3 (209 atoms): 548 s on 16 vCPUs (AMD EPYC).", "r²SCAN+rVV10 potentials and edges of a bulk crystal in our DFT code, 2 runs (3 to 16 atoms): 5 to 10 s each on 16 vCPUs (AMD EPYC).", "HSE06 band edges of a bulk crystal in our DFT code, 2 runs (3 to 16 atoms): 6 to 11 s each on 16 vCPUs (AMD EPYC, Intel Xeon).", "r²SCAN+rVV10 relaxation of a slab in our DFT code, 2 runs (128 to 209 atoms): 101 to 2,825 s each on 16 vCPUs (AMD EPYC, Intel Xeon).", "r²SCAN+rVV10 single point of a slab in our DFT code, 2 runs (128 to 209 atoms): 195 to 2,750 s each on 16 vCPUs (AMD EPYC).", "r²SCAN+rVV10 relaxation of a slab in our DFT code (81 atoms): 64 s on 16 vCPUs (AMD EPYC).", "r²SCAN+rVV10 single point of a slab in our DFT code (81 atoms): 35 s on 16 vCPUs (AMD EPYC)."]}